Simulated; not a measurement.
{"formula": "Ti2Ni2SnSb", "space_group": "I-42d", "property": "phonon spectrum", "method": {"name": "harmonic phonons by finite displacements in r²SCAN", "program": "The DFT code for the forces and phonopy 4.13 for the interpolation, with our own scripts for the force constants and sums", "known_error": "In our tests on crystals that r²SCAN makes metals without moments, the entropy at 298 K was typically 2% from the measured one and at worst 13% too low (13 crystals), the highest optical frequency at Γ, without any longitudinal shift, typically 4% and at worst 14% (14), and the zone's boundary wasn't tested."}, "notes": ["The force constants are from frozen waves at 4 distinct wavevectors, on a superlattice that is at least 11 Å across.", "The electrons are smeared by 0.15 eV, which weakens any anomaly that comes from the Fermi surface.", "The sums over the modes are given whether or not the crystal survives to each temperature, and leave out anharmonicity, thermal expansion and the electrons' part.", "The k-points can move a metal's low modes far: in our tests a denser mesh raised one by half in one metal, and made a large imaginary one real in another.", "An instability that the Fermi surface causes between the calculated wavevectors could be missed, as could a weak one to a uniform strain.", "The Debye temperature is that of a Debye spectrum with the same mean frequency, and can lie far from the usual one, which rests on the sound waves.", "The dispersion's lines are in the reciprocal axes of the conventional cell, and run from Γ up to the wave that doubles the primitive cell. A point with * is interpolated, which is least sure for the lowest branches, and can make a real mode imaginary.", "Wavevectors q are in the reciprocal axes of the conventional cell.", "The values leave out spin–orbit coupling."], "structure": {"cell": {"a": 5.903, "c": 11.816}, "sites": [["Ti", "8c", 0, 0, 0.2479], ["Ni", "8d", 0.2546, 0.25, 0.125], ["Sn", "4a", 0, 0, 0], ["Sb", "4b", 0, 0, 0.5]], "relaxed_in": "r²SCAN", "starting_structure": "a guess, made by putting other elements into another crystal's structure, and relaxing or resizing it with learned potentials"}, "values": {"has_imaginary_modes": false, "highest_frequency_cm-1": 263, "optical_frequencies_at_gamma_cm-1": [102, 102, 108, 108, 110, 115, 115, 126, 127, 181, 181, 198, 198, 200, 201, 212, 220, 221, 221, 222, 222, 228, 228, 244, 244, 245, 250, 254, 254, 258, 258, 263, 263], "frequencies_at_zone_boundary_cm-1": {"q = (0, 0, 1)": [77, 77, 77, 77, 102, 102, 102, 102, 111, 111, 135, 135, 184, 184, 198, 198, 199, 199, 211, 211, 211, 211, 212, 212, 230, 230, 250, 250, 252, 252, 253, 253, 258, 258, 259, 259], "q = (1/2, 0, 1/2)": [84, 85, 91, 91, 105, 108, 116, 120, 129, 132, 139, 141, 184, 186, 189, 190, 194, 198, 201, 204, 209, 210, 222, 224, 227, 227, 233, 233, 242, 243, 245, 248, 254, 254, 259, 261], "q = (1/2, 1/2, 0)": [97, 97, 109, 109, 113, 113, 113, 113, 143, 143, 154, 154, 190, 190, 193, 193, 194, 194, 196, 196, 211, 211, 213, 213, 226, 226, 228, 228, 235, 235, 238, 238, 238, 238, 256, 256]}, "dispersion_cm-1": {"(ζ, 0, 0)": {"ζ = 0": [0, 0, 0, 102, 102, 108, 108, 110, 115, 115, 126, 127, 181, 181, 198, 198, 200, 201, 211, 220, 221, 221, 222, 223, 228, 228, 244, 244, 245, 250, 254, 254, 258, 258, 263, 263], "ζ = 1/2*": [77, 78, 97, 98, 107, 110, 111, 115, 127, 135, 144, 145, 180, 183, 192, 192, 193, 194, 200, 210, 211, 215, 215, 222, 228, 228, 228, 229, 236, 237, 253, 253, 253, 257, 257, 263], "ζ = 1": [77, 77, 77, 77, 102, 102, 102, 102, 111, 111, 135, 135, 184, 184, 198, 198, 199, 199, 211, 211, 211, 211, 212, 212, 230, 230, 250, 250, 252, 252, 253, 253, 258, 258, 259, 259]}, "(ζ, ζ, 0)": {"ζ = 0": [0, 0, 0, 102, 102, 108, 108, 110, 115, 115, 126, 127, 181, 181, 198, 198, 200, 201, 211, 220, 221, 221, 222, 223, 228, 228, 244, 244, 245, 250, 254, 254, 258, 258, 263, 263], "ζ = 1/4*": [60, 60, 104, 109, 111, 112, 113, 116, 116, 121, 136, 136, 186, 186, 189, 194, 196, 197, 206, 212, 212, 214, 224, 224, 225, 225, 238, 238, 244, 245, 246, 248, 249, 252, 252, 257], "ζ = 1/2": [97, 97, 109, 109, 113, 113, 113, 113, 143, 143, 154, 154, 190, 190, 193, 193, 194, 194, 196, 196, 211, 211, 213, 213, 226, 226, 228, 228, 235, 235, 238, 238, 238, 238, 256, 256]}, "(0, 0, ζ)": {"ζ = 0": [0, 0, 0, 102, 102, 108, 108, 110, 115, 115, 126, 127, 181, 181, 198, 198, 200, 201, 211, 220, 221, 221, 222, 223, 228, 228, 244, 244, 245, 250, 254, 254, 258, 258, 263, 263], "ζ = 1/2*": [43, 43, 78, 96, 96, 105, 105, 113, 113, 114, 114, 124, 189, 189, 199, 200, 202, 202, 202, 209, 215, 215, 218, 218, 236, 239, 247, 247, 247, 247, 253, 253, 256, 256, 261, 261], "ζ = 1": [77, 77, 77, 77, 102, 102, 102, 102, 111, 111, 135, 135, 184, 184, 198, 198, 199, 199, 211, 211, 211, 211, 212, 212, 230, 230, 250, 250, 252, 252, 253, 253, 258, 258, 259, 259]}}, "density_of_states": {"bin_width_cm-1": 20, "percent_of_modes": [0, 0, 1, 2, 5, 16, 6, 3, 0, 18, 14, 14, 20, 1]}, "mean_frequency_cm-1": 185, "mean_frequency_by_element_cm-1": {"Ti": 212, "Ni": 194, "Sn": 149, "Sb": 149}, "debye_temperature_of_the_mean_frequency_K": 355, "widest_gap_cm-1": 26, "branch_groups": [{"branches": 12, "range_cm-1": [0, 154], "kinetic_energy_percent": {"Sn": 34, "Sb": 34, "Ni": 20, "Ti": 12}}, {"branches": 24, "range_cm-1": [180, 263], "kinetic_energy_percent": {"Ti": 44, "Ni": 40}}], "zero_point_energy_meV_per_atom": 34.4, "vibrational_free_energy_meV_per_atom": {"50 K": 34, "100 K": 31, "200 K": 16, "298 K": -11, "600 K": -134, "1000 K": -358}, "vibrational_entropy_J_per_K_mol_atoms": {"50 K": 2.0, "100 K": 8.6, "200 K": 21.3, "298 K": 30.2, "600 K": 47.0, "1000 K": 59.6}, "isochoric_heat_capacity_J_per_K_mol_atoms": {"50 K": 5.1, "100 K": 14.3, "200 K": 21.3, "298 K": 23.2, "600 K": 24.5, "1000 K": 24.8}, "isochoric_specific_heat_at_298_K_J_per_g_K": 0.307, "mean_on_site_force_constant_N_per_m": {"Ti": 133, "Ni": 139, "Sn": 178, "Sb": 185}, "rms_displacement_along_one_axis_at_298_K_Å": {"Ti": 0.072, "Ni": 0.072, "Sn": 0.068, "Sb": 0.067}, "rms_displacement_along_one_axis_at_0_K_Å": {"Ti": 0.043, "Ni": 0.041, "Sn": 0.033, "Sb": 0.033}, "rms_displacement_by_axis_at_298_K_Å": {"Ti": {"c": 0.071, "perpendicular to c": 0.072}, "Ni": {"c": 0.072, "perpendicular to c": 0.072}, "Sn": {"c": 0.068, "perpendicular to c": 0.068}, "Sb": {"c": 0.067, "perpendicular to c": 0.067}}}, "ground_state": {"method": "r²SCAN", "program": "dft", "energy_above_hull_meV_per_atom": 10, "magnetic_order": "none"}, "notes_on_the_results": {"notes": ["The zone's boundary is listed only where a wave doubles the cell. The softest mode there has 35% of its kinetic energy on Sn, 26% on Sb, 23% on Ni and 17% on Ti, and moves the atoms mostly perpendicular to c. Sn moves furthest."]}, "run_times": {"this_property": ["r²SCAN single point (12 atoms, 288 k-points): 39 s on 4 vCPUs (Intel Xeon).", "r²SCAN single point, 45 runs: from 28 s (12 atoms, 288 k-points) to 2.6 min (24 atoms, 144 k-points) on 16 vCPUs, summing to 61 min.", "phonopy, phonon spectrum and thermal properties from given force constants (12 atoms): 2 s on 4 vCPUs (Intel Xeon).", "phonopy, phonon density of states from given force constants (12 atoms): 2 s on 4 vCPUs (Intel Xeon).", "phonopy, phonon dispersion from given force constants (12 atoms): 2 s on 4 vCPUs (Intel Xeon).", "Together these used 16 vCPU-hours."]}}